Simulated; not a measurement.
{"reaction": "CoH(PF3)3 + SiH2Cl2 → CoH(SiH2Cl)Cl(PF3)3", "what": "Oxidative addition in the gas: the metal inserts into the Si–Cl bond of SiH2Cl2.", "about": "One reaction of two uncharged molecules in the gas. The first is a precursor for atomic layer or chemical vapour deposition, a fragment of one or the product of its earlier exchanges, and the other a co-reactant, etchant, by-product or radical that it may meet. Such reactions run where doses overlap, and are only analogues of those on a surface. The reaction was listed by rule, so the same pair may react faster in another way, and its molecules may never have been made. Each is taken as a monomer, though some, such as BH3 and many of Al's, dimerise. Formulas show which atoms are joined, and no multiple bonds.", "method": {"program": "PySCF 2.15.1, in Gaussian basis sets with density fitting. Elements beyond Kr have scalar-relativistic core potentials, and lighter ones no relativity.", "search": "The learned potential OrbMol-v2 searched each molecule's shapes, conformers and spins. It sought the path from random guesses with the bonds half made, and by drawing the free molecules together, and followed each saddle down on both sides. Isomers of one complex are taken to interconvert freely.", "structures": "The lowest few forms of each molecule and the lowest path's saddles were relaxed in ωB97X-D3(BJ), in def2-TZVP with def2-SVP on C and H. So were that path's intermediates, and the reactants' complex and the deepest one where the potential binds them by over 34 kJ/mol, in one whole spin. That functional also gave the harmonic vibrations (by finite differences), the dipoles, the Mayer bond orders and the Hirshfeld charges, whose free atoms are spherical, spin-restricted Hartree–Fock ones.", "energies": "Single points on those structures in def2-TZVPD, with no counterpoise correction. ωB97M-V is the main method, and each molecule has the spin that is lowest in it. Open shells are unrestricted, and so is a singlet saddle, pair's complex or molecule with a partly filled d shell, where ωB97X-D3(BJ) finds that lower. Those states were tested for stability only in that functional, from which the others start. The d⁰ molecules of Cr, Ru and Os were tested too, unless a doubt says otherwise, but are taken as open shells only where all four functionals prefer that by 8 kJ/mol or more, since exact exchange favours it. Other singlet molecules are restricted and untested. r²SCAN has no exact exchange, and usually puts barriers too low. Spin–orbit coupling is left out, but for the levels of free O, OH and halogen atoms, which are from separate first-order PBE0 runs in our DFT code.", "thermal_terms": "Ideal gases at 1 bar, of rigid rotors with unscaled harmonic vibrations, each in one conformer. The entropy of modes under about 100 cm⁻¹ is damped by Grimme's formula. All the methods share these terms.", "rates": "Transition-state theory from the free reactants over each saddle, with Eckart's tunnelling. That is in series with their meeting, as hard spheres 5 Å across, and with the products' parting, by detailed balance with such a meeting (or for a single product, with its falling apart at kT/h). They're forward rates, in the limit of high pressure, with any complex in a steady state. An error of 10 kJ/mol changes one eightfold at 300 °C. The shared entropies' error can be tenfold too, and isn't in the spread."}, "known_errors": ["Against measurements on small molecules, ωB97M-V missed three of our five marks. Its reaction enthalpies are off by 7 kJ/mol on average (8%) in 27 cases with no transition metal, which passed, and by 20 (24%) in 14 with one, which missed. Its 16 rates of abstraction are off threefold on average, which passed. Its 12 other rates are off twentyfold, and their changes between like cases by 106%, which missed. The worst are its only two of transition metals: Ti(NMe2)4 with NH3 is ten million times too slow, for no known reason, and Fe(CO)4 with H2, which changes spin, 20,000 times too fast. Its 20 activation energies are off by 7 kJ/mol (42%), which missed. In that order CCSD(T), which lacks that Ti case, is off by 6%, 16%, elevenfold, eightfold and 21%. Four more cases have no calculated rate. Nearly all the rates are of silanes and germanes, and none is of Mo, W, Ru, Rh or Ir, nor of an exchange between centres, a silylation, an addition to an oxo or a transfer of O.", "In 47 random cases with a rate, most of them small, a separate search from other random starts gave one over ten times higher in 1 (2%), by 300,000 times, and over ten times lower in 2.", "DFT refines only the potential's lowest saddle for a stage, unless that fails. "], "molecules": {"CoH(PF3)3": {"spin": "singlet", "other_spins_over_it_kJ_mol": {"triplet": {"ωB97M-V": 20.7, "PW6B95-D3(BJ)": 20.4, "PBE0-D3(BJ)": 16.3, "r²SCAN-D4": 40.8}}, "charges_e": ["Co -0.18"], "dipole_D": 1.08, "symmetry_number": 1}, "SiH2Cl2": {"spin": "singlet", "reacting_bonds": ["Si–Cl 2.04 Å, order 1.18"], "charges_e": ["Si +0.35"], "dipole_D": 1.23, "symmetry_number": 2}, "CoH(SiH2Cl)Cl(PF3)3": {"search": "This form is from a further search, which made its ligands change places. It's 2 kJ/mol under the first search's in ωB97M-V, from which the path was sought.", "spin": "singlet", "reacting_bonds": ["Co–Si 2.27 Å, order 0.67", "Co–Cl 2.24 Å, order 0.79"], "charges_e": ["Co -0.22"], "dipole_D": 2.45, "symmetry_number": 1}}, "the_parted_bond_in_the_product": "Si–Cl 2.72 Å, order 0.20", "reaction_enthalpy_at_298_K_kJ_mol": {"ωB97M-V": -51.9, "PW6B95-D3(BJ)": -50.7, "PBE0-D3(BJ)": -53.8, "r²SCAN-D4": -60.6, "range": "9.9 kJ/mol, 18% of their mean size", "signs": "agree"}, "of_which_zero_point_kJ_mol": 7.6, "reaction_entropy_at_298_K_J_mol_K": -190.0, "ωB97M-V_reaction_free_energy_at_1_bar_kJ_mol": {"100 °C": 19.4, "200 °C": 38.9, "300 °C": 58.3, "400 °C": 77.6}, "paths": [{"whole_spin": "singlet", "tries": 128, "path": "The lowest found. A lower one may exist.", "stages": [{"saddle_between": "the reactants' complex and the product, by descents on the potential, whose saddle is like this one", "imaginary_mode_cm-1": "101i", "enthalpy_over_the_free_reactants_at_298_K_kJ_mol": {"ωB97M-V": -10.8, "PW6B95-D3(BJ)": -11.0, "PBE0-D3(BJ)": -16.9, "r²SCAN-D4": -27.6, "range": "16.8 kJ/mol, 101% of their mean size", "signs": "agree"}, "of_which_zero_point_kJ_mol": 5.7, "entropy_at_298_K_J_mol_K": -200.7, "parting": ["Si–Cl 2.23 Å, order 0.73"], "forming": ["Co–Si 2.48 Å, order 0.48", "Co–Cl 2.26 Å, order 0.59"], "charge_on_the_first_reactants_atoms_e": 0.09, "structure_Å": "Co 0.00 0.00 0.00; F 0.94 1.19 -2.75; P 1.42 0.77 -1.33; F 2.59 -0.17 -1.73; F 2.24 2.04 -0.98; F 0.86 -0.07 3.00; P 1.19 -0.48 1.54; F 2.69 -0.04 1.53; F 1.41 -2.00 1.81; F -2.05 -1.84 -1.51; P -0.56 -1.71 -1.08; F -0.39 -3.09 -0.39; F 0.11 -2.07 -2.45; H -0.85 -0.64 1.03; Cl -0.59 4.15 0.58; Si -0.34 2.17 1.14; H -1.20 1.85 2.29; H 1.07 2.30 1.57; Cl -1.67 1.44 -0.48"}]}], "rates": {"°C": [100, 200, 300, 400], "log10_rate_constant_cm3_per_molecule_and_s": {"ωB97M-V": [-15.5, -15.6, -15.7, -15.8], "PW6B95-D3(BJ)": [-15.4, -15.6, -15.7, -15.8], "PBE0-D3(BJ)": [-14.6, -15.0, -15.2, -15.3], "r²SCAN-D4": [-13.1, -13.8, -14.2, -14.5], "range": [2.4, 1.8, 1.5, 1.3]}, "ωB97M-V_log10_chance_per_collision": [-5.9, -6.1, -6.2, -6.3], "ωB97M-V_limited_at_300_°C_by": "a saddle", "ωB97M-V_tunnelling_factor_at_the_highest_saddle": [1.0, 1.0, 1.0, 1.0]}, "doubts": ["A single product has to lose its energy in collisions, so at a reactor's low pressure the rate can be far lower, or the product may fall apart in another way.", "Some of these results are doubtful; see the notes after them."], "notes_on_the_results": {"doubts": ["Its highest saddle lies below the free reactants in electronic energy, where transition-state theory overstates the rate. No barrier was sought on the way into the complex before it.", "In the product an atom bridges the metal and a Si (Si–H 1.85 Å, order 0.32), which its formula doesn't show."]}, "run_times": ["search over shapes, conformers and spins, with the learned potential OrbMol-v2, 3 runs (5 to 19 atoms): 13 to 77 s each on 4 vCPUs (AMD EPYC, Intel Xeon).", "ωB97X-D3(BJ) relaxations and vibrations, and single points in four functionals, in PySCF, 4 runs (14 to 19 atoms): 4,094 to 7,444 s each on 32 vCPUs (AMD EPYC).", "ωB97X-D3(BJ) relaxations and vibrations, and single points in four functionals, in PySCF (5 atoms): 66 s on 4 vCPUs (AMD EPYC).", "search for a reaction's path, with the learned potential OrbMol-v2, 2 runs (19 atoms): 419 to 441 s each on 16 vCPUs (AMD EPYC, Intel Xeon).", "ωB97X-D3(BJ) saddle search and vibrations, and single points in four functionals, in PySCF (19 atoms): 5,611 s on 32 vCPUs (AMD EPYC).", "ωB97X-D3(BJ) relaxation of a complex, in PySCF (19 atoms): 4,176 s on 32 vCPUs (AMD EPYC).", "search for forms with the ligands in other places, with the learned potential OrbMol-v2 (19 atoms): 103 s on 4 vCPUs (AMD EPYC)."]}